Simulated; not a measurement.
{"title": "Electromigration barriers: the Co vacancy in CoSi", "crystal": {"formula": "CoSi", "structure": "B20", "space group": "P2_13 (198)", "r²SCAN conventional cell's edges in Å, and its angles": [4.382, 4.382, 4.382, 90.0, 90.0, 90.0]}, "method": "Plane-wave PAW DFT in our DFT code, in a periodic cell of 128 sites, at the perfect crystal's lattice at 0 K, with no spin–orbit coupling or zero-point energy. The learned potential PET-MAD proposed the starting structures, and gives none of the values. Structures and vibrations are r²SCAN's, with collinear spin in a defect's cell, started on its Co, with 0.25 eV of Gaussian smearing and k-points about 0.25 Å⁻¹ apart. Energies are single points on an interpolated mesh that is three times as fine, extrapolated from 0.15 eV of smearing to none, each with a search for lower electronic and magnetic states at 0.36 Å⁻¹. PBEsol and RPBE take those structures, scaled to their own volumes of the crystal. The smooth cutoff's middle is 510 eV in r²SCAN and 390 eV in the others. Each energy is corrected to zero pressure, by r²SCAN's stress and bulk modulus.", "lab_check": "This method missed its lab check. The main method differed from the measured values of 12 energies of vacancies' formation and migration by 12% on average; 5 elements' activation energies of self-diffusion by 3% on average; 5 elements' diffusion coefficients at high temperatures by a factor of 6.9 on average (all too low); 7 tracers' activation energies in compounds by 27% on average (5 too high); and 4 tracers' diffusion coefficients in compounds by a factor of 110 on average (all too low). Those are in Al, Co, Cu, Mo, MoSi2, Ni2Si, Ni3Al, NiAl, TiAl and W, and we found no firm value for Ru, Rh or Ir. Only the compounds' tracers were outside our limits. Compounds were taken as exactly stoichiometric, though a slight excess of one element can move their energies by more than these misses.", "our_tests": "In r²SCAN, in five or six crystals of high symmetry, cells of over twice the size moved 24 single defects' formation energies by 2% on average (0.13 eV at most), and 10 vacancies' barriers by 2% (0.08 eV). One of those cells' 9 searches for an interstitial missed its lowest form, by 0.2 eV. Denser k-points moved such energies by under 1% on average, and prefactors by up to threefold. A second search, on another potential, repeated 20 of 20 defects' barriers, and VASP's single points differed on 13 by under 1% on average (0.04 eV at most). A search can still miss a lower form or route. ", "about": "As this defect travels it carries 1 Co atom the other way. A migration barrier is the highest saddle of the lowest route found on which the defect advances without end, over the lowest form that has the same atoms, which needn't lie on that route. How much it carries depends on its number too, so the activation energy adds its formation energy, with atoms taken from or given to the bulk. That is an effective energy at 300 °C, with the chemical potentials that the bulk's single defects set at the exact composition. Rates are from classical harmonic transition-state theory, with the forms in equilibrium with each other, and are poor for barriers under about 0.15 eV. All methods use r²SCAN's vibrations of all the free atoms, in which any mode under 1.0 THz counts as that, but for a saddle's unstable one. Diffusion is that of a walk on the listed hops. A hop with no prefactor of its own takes that of r²SCAN's limiting one, and a form with no vibrations of its own takes the entropy of r²SCAN's lowest. The walk's count of parallel paths can be threefold off. The temperatures stand for a working chip, an accelerated test and the hottest step in making its wiring, at zero pressure. The current's force isn't calculated here. Lengths are in Å, volumes in Å³, charges in e and moments in μB. Bader charges are rough, and are left out where the program found their basins unstable.", "search": {"about": "The potential tried hops of near atoms of either element into an empty site, and of two in a chain where one alone fell back. The defect had to stay within about 5 Å across, with at most three further misplaced atoms or empty sites. It sought no saddle over 7 eV. r²SCAN screened the likely hops by single points, and refined the lowest routes by climbing-image elastic bands.", "on the potential": {"forms": 26, "elastic bands": 52}, "in r²SCAN": {"single points": 3, "relaxations": 1, "elastic bands": 1}}, "effective formation energy of its lowest form, eV": {"r²SCAN": 1.1, "PBEsol": 1.35, "RPBE": 1.14, "spread": "0.25 eV, or 21% of their mean size"}, "supercell": [[8.7646, 8.7646, 0.0], [8.7646, 0.0, 8.7646], [8.7646, -8.7646, 0.0]], "perfect crystal, in r²SCAN": {"Si": {"mean Bader charge": 0.53, "mean Bader volume": 10.1}, "Co": {"mean Bader charge": -0.53, "mean Bader volume": 11.0}}, "forms, with energies over each method's lowest": [{"form": 1, "energy, eV": {"r²SCAN": 0.0, "PBEsol": 0.0, "RPBE": 0.0}, "in r²SCAN": {"parts": [{"part": "Co vacancy", "neighbours": {"Si": "1 at 2.19, 3 at 2.26, 3 at 2.41", "Co": "3 at 2.64, 3 at 2.66"}, "neighbours in the perfect cell": {"Si": "1 at 2.29, 3 at 2.31, 3 at 2.40", "Co": "6 at 2.70"}, "neighbours' mean Bader charges": {"Si": 0.54, "Co": -0.61}}], "structure": {"elements, in order": "Si64Co63", "positions": [[12.4603, -5.069, 3.6957], [2.8903, 0.6842, 1.4992], [18.2135, 1.4993, 2.8901], [10.2638, -5.8743, 0.6843], [8.0788, -0.6877, 3.6978], [7.2545, -3.6941, 1.5045], [13.8314, 5.8881, 2.875], [5.8848, -1.506, 0.6817], [8.0791, 3.697, 3.6966], [7.2607, 0.6848, 1.505], [5.0666, 1.5048, 2.8744], [5.8903, 2.8795, 0.6829], [16.8545, -5.0828, 8.0852], [7.261, 0.6803, 5.8828], [22.5966, 1.5054, 7.2579], [14.6535, -5.89, 5.0685], [16.8498, -0.6748, 3.6818], [7.2579, 5.0673, 1.5054], [13.8331, -2.8757, 2.8746], [14.6474, -1.5037, 0.6802], [12.4612, -0.6856, 3.697], [11.6389, -3.698, 1.5048], [9.4475, -2.8742, 2.8796], [10.2696, -1.5039, 0.6848], [12.4465, -0.6795, 8.0899], [11.6392, -3.6962, 5.8889], [18.2095, 5.8828, 7.261], [10.27, -1.5068, 5.0674], [12.4608, 3.6962, 3.6962], [11.6411, 0.687, 1.5059], [9.4517, 1.5059, 2.8764], [10.2706, 2.8764, 0.687], [12.462, 3.6972, 8.0765], [11.6369, 0.6876, 5.8929], [9.4158, 1.4677, 7.2997], [10.2667, 2.8664, 5.0755], [12.4619, 8.0764, 3.6975], [11.6311, 5.0755, 1.5022], [9.4522, 5.8929, 2.8722], [10.2323, 7.2997, 0.6513], [21.2271, -0.6858, 8.077], [11.6396, 5.0667, 5.8882], [18.2109, -2.8798, 7.2586], [19.0337, -1.5101, 5.0704], [16.8418, -0.6875, 8.0771], [16.0236, -3.6997, 5.8856], [13.8296, -2.8791, 7.2589], [14.6502, -1.5057, 5.0649], [16.8411, 3.6975, 3.6974], [16.0643, 0.6514, 1.4679], [13.8401, 1.5021, 2.8665], [14.6576, 2.8723, 0.6876], [16.8416, 3.6978, 8.0788], [16.0232, 0.6817, 5.8848], [13.835, 1.5044, 7.2546], [14.6527, 2.875, 5.0668], [16.9047, 8.14, 8.14], [16.0239, 5.0753, 5.8933], [13.8399, 5.8933, 7.2593], [14.6579, 7.2593, 5.0754], [21.2263, 3.6966, 8.0791], [20.4089, 0.6829, 5.8904], [18.2141, 1.505, 7.2607], [19.0341, 2.8744, 5.0667], [10.3111, -5.0208, 2.8308], [12.5084, -5.9339, 1.5465], [11.5953, -7.2181, 3.7438], [5.0186, -3.7457, 0.6384], [5.9353, -0.6389, 2.8275], [8.1239, -1.5526, 1.5512], [7.21, -2.8273, 3.7454], [5.0254, 0.644, 0.6304], [14.6981, -5.0213, 2.8296], [8.1263, 2.8297, 1.553], [7.2109, 1.5528, 3.7415], [13.7853, -8.129, 5.0203], [14.708, -5.0293, 7.2155], [16.8908, -5.9425, 5.9344], [15.9987, -7.2253, 8.1437], [13.7849, -3.744, 0.6356], [14.6991, -0.6385, 2.8221], [16.9083, -1.5307, 1.5394], [15.9801, -2.8212, 3.7354], [9.3949, -3.7391, 0.644], [10.3177, -0.6384, 2.8297], [12.5062, -1.5537, 1.5528], [11.5942, -2.8312, 3.7434], [9.4003, -3.7443, 5.0208], [10.304, -0.621, 7.2341], [12.5, -1.5491, 5.9434], [11.5868, -2.8303, 8.1262], [9.4027, 0.6381, 0.638], [10.3177, 3.7444, 2.8326], [12.509, 2.8326, 1.5531], [11.5972, 1.5531, 3.7444], [9.404, 0.633, 5.0172], [19.0787, -5.0217, 7.2109], [12.5057, 2.8225, 5.9457], [11.5469, 1.5521, 8.1593], [9.3976, 5.0171, 0.6393], [19.0814, -0.6054, 2.7825], [3.743, -1.5538, 1.5496], [11.5872, 5.9457, 3.7412], [18.1676, -3.7461, 5.0189], [19.0805, -0.6407, 7.2119], [21.2746, -1.5547, 5.9373], [20.3567, -2.8294, 8.1257], [13.7858, -3.7435, 5.0212], [14.6953, -0.6387, 7.2093], [16.8905, -1.5553, 5.9307], [15.9739, -2.8339, 8.1259], [13.7819, 0.6393, 0.633], [14.7103, 3.7412, 2.8226], [8.1591, -5.982, 1.5522], [15.9754, 1.5496, 3.7429], [13.7835, 0.6383, 5.0186], [14.7019, 3.7453, 7.21], [16.8904, 2.8274, 5.9352], [15.9766, 1.5512, 8.1239], [13.7829, 5.0183, 5.0183], [23.4795, -0.6292, 7.2182], [8.1354, -1.5465, 5.9502], [15.9828, 5.9501, 8.1355], [18.1733, 0.6304, 5.0254], [19.0821, 3.7415, 7.2109], [12.508, -5.9351, 5.9335], [20.359, 1.5531, 8.1263]]}}}], "hops, with energies likewise": [{"hop": 1, "from form": 1, "to form": 1, "moves": ["Co goes 2.61 Å along about ⟨2-11⟩, from Co's site to Co's site"], "saddle, eV": {"r²SCAN": 3.32, "PBEsol": 3.36, "RPBE": 3.05}, "r²SCAN Vineyard prefactor from form 1, THz": 28.0}], "directions": {"in any direction": {"the hops in one period of r²SCAN's route, each in some orientation and sense": [1, 1], "limiting hop": {"r²SCAN": 1, "PBEsol": 1, "RPBE": 1}, "migration barrier, eV": {"r²SCAN": 3.32, "PBEsol": 3.36, "RPBE": 3.05, "spread": "0.30 eV, or 9% of their mean size"}, "activation energy, with its formation, eV": {"r²SCAN": 4.42, "PBEsol": 4.71, "RPBE": 4.19, "spread": "0.51 eV, or 12% of their mean size"}, "r²SCAN migration volume": 5.8, "rates": {"r²SCAN unstable mode, i THz": 4.5, "r²SCAN Vineyard prefactor from form 1, in the fixed cell, THz": 28.0, "prefactor with thermal expansion, as used, THz": 650.0, "log10 of the passages over one such saddle each way, per second, over the number of defects in the lowest form": {"100 °C": {"r²SCAN": -30.1, "PBEsol": -30.5, "RPBE": -26.4, "spread": 4.1}, "300 °C": {"r²SCAN": -14.4, "PBEsol": -14.7, "RPBE": -12.0, "spread": 2.7}, "400 °C": {"r²SCAN": -10.1, "PBEsol": -10.3, "RPBE": -8.0, "spread": 2.3}}}, "log10 of the defect's own diffusion coefficient at 300 °C, in cm²/s": {"r²SCAN": -29.6, "PBEsol": -29.8, "RPBE": -27.2}, "limiting saddle, in r²SCAN": {"moving atoms": [{"element": "Co", "off the straight line": 0.39, "neighbours": {"Si": "1 at 2.11, 1 at 2.22, 1 at 2.27, 1 at 2.36, 1 at 2.48", "Co": "1 at 2.36"}, "Bader charge": -0.5, "Bader volume": 12.7, "moment": 0.98}], "structure": {"elements, in order": "Si64Co63", "positions": [[12.4517, -5.0792, 3.7041], [2.899, 0.677, 1.5185], [18.202, 1.5022, 2.9176], [10.2137, -5.8961, 0.6629], [8.0681, -0.6899, 3.6957], [7.2446, -3.6901, 1.5164], [13.8292, 5.8839, 2.8738], [5.8799, -1.5109, 0.6895], [8.0631, 3.6947, 3.7035], [7.2556, 0.6827, 1.5126], [5.0666, 1.5038, 2.8926], [5.8811, 2.872, 0.6938], [16.8041, -5.092, 8.111], [7.3304, 0.6797, 5.9363], [22.6187, 1.5354, 7.3108], [14.6567, -5.9127, 5.0992], [16.8462, -0.6773, 3.6857], [7.2443, 5.0581, 1.5199], [13.8248, -2.8901, 2.8826], [14.64, -1.5, 0.6805], [12.4628, -0.6999, 3.6855], [11.6281, -3.708, 1.5064], [9.4445, -2.8832, 2.8795], [10.2639, -1.5097, 0.6842], [12.4419, -0.681, 8.1001], [11.6353, -3.704, 5.8971], [18.1998, 5.879, 7.2674], [10.2724, -1.5179, 5.067], [12.4729, 3.702, 3.6762], [11.6304, 0.6823, 1.5026], [9.4541, 1.506, 2.8483], [10.2633, 2.8762, 0.6853], [12.4705, 3.7032, 8.0823], [11.7066, 0.6214, 5.8429], [9.7796, 1.5959, 6.9153], [10.2961, 2.9435, 4.9799], [12.4651, 8.0832, 3.7116], [11.6349, 5.0769, 1.5016], [9.4419, 5.897, 2.8786], [10.2316, 7.292, 0.6808], [21.2265, -0.6859, 8.0788], [11.6499, 5.0843, 5.8807], [18.2005, -2.8733, 7.2651], [19.032, -1.5049, 5.0746], [16.8365, -0.689, 8.0827], [16.0149, -3.7015, 5.8975], [13.8199, -2.8769, 7.2692], [14.6489, -1.5201, 5.0762], [16.8276, 3.7093, 3.7285], [15.9536, 0.6746, 1.5254], [13.8337, 1.5082, 2.8751], [14.6954, 2.8105, 0.6332], [16.8348, 3.6896, 8.0854], [16.0235, 0.6765, 5.8966], [13.8446, 1.5039, 7.2593], [14.6494, 2.8765, 5.0695], [16.8521, 8.0006, 8.126], [16.0155, 5.0659, 5.8927], [13.8221, 5.8837, 7.2614], [14.6548, 7.2635, 5.0786], [21.2102, 3.6972, 8.0895], [20.4162, 0.6844, 5.9088], [18.208, 1.5012, 7.2643], [19.0308, 2.8717, 5.0746], [10.3033, -5.0333, 2.8286], [12.4922, -5.9468, 1.5518], [11.5947, -7.2253, 3.7589], [5.0161, -3.7558, 0.6356], [5.9288, -0.6395, 2.8347], [8.1199, -1.5568, 1.5544], [7.2028, -2.8256, 3.7528], [5.0331, 0.6368, 0.646], [14.6876, -5.0326, 2.8439], [8.1159, 2.8308, 1.5578], [7.2148, 1.5494, 3.7532], [13.7974, -8.1247, 5.0485], [14.7023, -5.0349, 7.2335], [16.8915, -5.9503, 5.977], [17.2057, -7.3796, 8.5367], [13.7786, -3.7481, 0.6461], [14.6809, -0.6641, 2.8438], [16.8857, -1.5604, 1.5603], [15.9706, -2.8331, 3.7518], [9.3883, -3.7442, 0.6397], [10.3206, -0.6525, 2.8196], [12.502, -1.5627, 1.5493], [11.5933, -2.8437, 3.746], [9.403, -3.7435, 5.0302], [10.2651, -0.5944, 7.2749], [12.4937, -1.5569, 5.9447], [11.5741, -2.8208, 8.1319], [9.3961, 0.6349, 0.6398], [10.3102, 3.7566, 2.8158], [12.5105, 2.8275, 1.5433], [11.6074, 1.5484, 3.7208], [9.4522, 0.6259, 4.9439], [19.1165, -4.9822, 7.1799], [12.5044, 2.8144, 5.9332], [11.6177, 1.5578, 8.1591], [9.3877, 5.0128, 0.645], [19.0763, -0.604, 2.7958], [3.7439, -1.5536, 1.5607], [11.5848, 5.9511, 3.741], [18.1516, -3.7381, 5.0198], [19.0752, -0.6449, 7.2182], [21.2765, -1.5485, 5.9418], [20.3538, -2.8292, 8.1297], [13.7803, -3.7596, 5.0363], [14.6916, -0.6455, 7.217], [16.8851, -1.5559, 5.9353], [15.9663, -2.8319, 8.1331], [13.7744, 0.6494, 0.6387], [14.6997, 3.7394, 2.8243], [8.0996, -5.9374, 1.6092], [15.973, 1.5435, 3.757], [13.8039, 0.6293, 5.0144], [14.6926, 3.7391, 7.2144], [16.8837, 2.8269, 5.9415], [15.974, 1.5479, 8.1303], [13.7815, 5.0191, 5.0197], [23.4888, -0.6071, 7.2195], [8.1346, -1.5604, 5.935], [15.9533, 5.9154, 8.134], [18.1697, 0.6294, 5.0426], [19.0717, 3.7407, 7.2181], [12.4983, -5.9341, 5.9484], [20.3451, 1.55, 8.1332]]}}}}, "for reference, copper's vacancy, calculated alike": {"migration barrier, eV": {"r²SCAN": 0.81, "PBEsol": 0.82, "RPBE": 0.69}, "activation energy, with its formation, eV": {"r²SCAN": 1.96, "PBEsol": 2.07, "RPBE": 1.68}}, "run_times": ["r²SCAN relaxation of the crystal, and its stresses in each functional, in our DFT code (8 atoms): 57 s on 16 vCPUs (AMD EPYC).", "r²SCAN relaxation in our DFT code, 2 runs (127 to 128 atoms): 10 to 15 s each on one H200.", "r²SCAN single point, with a search for lower electronic states, in our DFT code (128 atoms): 326 s on 16 vCPUs (AMD EPYC).", "PBEsol single point, with a search for lower electronic states, in our DFT code, 3 runs (127 to 128 atoms): 13 to 21 s each on one H200.", "RPBE single point, with a search for lower electronic states, in our DFT code, 3 runs (127 to 128 atoms): 17 to 19 s each on one H200.", "r²SCAN vibrations in our DFT code, 4 runs (127 to 128 atoms): 15 to 4,217 s each on one H200.", "search for forms and paths on a learned potential (127 atoms): 485 s on 16 vCPUs (Intel Xeon).", "r²SCAN single points on proposed structures in our DFT code (127 atoms): 373 s on 16 vCPUs (AMD EPYC).", "r²SCAN climbing-image elastic band in our DFT code (127 atoms): 104 s on one H200.", "r²SCAN single point, with a search for lower electronic states, in our DFT code, 2 runs (127 atoms): 25 to 29 s each on one H200."]}